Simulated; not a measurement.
{"material": "Fm-3m CeO₂(111) on Cmcm BaZnOS(001)", "family": "junctions of semiconductors and insulators", "design": {"substrate": "BaZnOS", "film": "CeO2", "fit": 1}, "method": "One abrupt interface between two stoichiometric slabs in vacuum, at 0 K, with the film strained to the substrate. Indices are on the axes of each space group's standard setting. Each crystal was relaxed beforehand in r²SCAN+rVV10 in VASP. The learned potential PET-MAD ranked its faces and endings, and with D3 chose the arrangement, and but for magnetic metals and some other magnets set the film's thinning and inner displacements and each slab's far face, which DFT holds as they are. r²SCAN+rVV10 in our DFT code (PAW, 480 eV, dipole correction) relaxed up to 6 Å on each side of the interface, and the same atoms of each slab alone, for up to three pairs of endings. The values are those of the pair with the highest work of separation less the cost of its two cuts, which is the potential's less what the bare slabs gain in DFT. Band edges are those of the unstrained bulk crystals in HSE06, plus any spin–orbit shift from r²SCAN in VASP, lined up by the atoms' potentials in each slab's middle, and followed to the interface along any field there.", "check_against_measurements": {"summary": "The valence offsets were compared with published measurements on 103 pairs, whatever face was measured, and the conduction offsets on 40, many of them derived from measured gaps. They were 0.91 and 0.93 eV off (root mean square). Half of the valence offsets were within 0.38 eV, but 19 missed by over 1 eV, and the worst by 3.9 eV. Sorted afterwards, those with a face that is said to be made neutral by a partly filled plane, or with a warning of a field, did no better than predicting no change, and those with a gap of over 6 eV were about 1.2 eV off. The work and the dipole are unchecked. About a fifth of the library was added after this comparison: most of its magnets, ordered alloys and semimetals, every crystal of over 24 atoms, and those with Pr, Nd or a noble gas.", "properties": {"valence offset": {"bar": "missed, with a mean error in a change of 0.92 eV, against a bar of 0.35 and 1.76 for predicting no change", "least_change_taken_as_resolved": "0.95 eV"}, "conduction offset": {"bar": "missed, with a mean error in a change of 0.70 eV, against a bar of 0.35 and 1.42 for predicting no change", "least_change_taken_as_resolved": "0.95 eV"}}}, "known_limit": "Our DFT code often warns that a k-mesh, which is shifted off Γ, lacks the crystal's symmetry. For 107 bulk crystals with that warning, the HSE06 gaps were within 0.1 eV of VASP's. Its effect on the slabs is untested.", "warnings": ["Nothing tests how far the two crystals would react in time, or whether this interface could be grown. Other faces, endings or oxygen contents can give very different values."], "caution": "Some of these results are doubtful; see the notes after them.", "substrate": {"formula": "BaZnOS", "space_group": "Cmcm", "lattice_lengths_A": [3.932, 12.838, 6.094], "face": "(001)", "cells_in_the_ending": 2, "outer_planes_before_relaxing": "BaZnS, O₂ at 1.5 Å", "on_the_relaxed_bare_face": "each element's outermost atom lies at a depth of 0.0 Å for S, 0.6 Å for Ba, 0.6 Å for Zn and 1.7 Å for O", "hse06_gap_eV": 3.38, "r2scan_rvv10_gap_without_spin_orbit_coupling_eV": 2.62, "spin_orbit_coupling_included": true, "bare_ionisation_energy_eV": 4.81, "bare_electron_affinity_eV": 1.43}, "film": {"formula": "CeO2", "space_group": "Fm-3m", "lattice_lengths_A": [5.422, 5.422, 5.422], "face": "(111)", "cells_in_the_ending": 1, "outer_planes_before_relaxing": "O, Ce at 0.8 Å, O at 1.6 Å", "on_the_relaxed_bare_face": "each element's outermost atom lies at a depth of 0.0 Å for O and 0.8 Å for Ce", "note": "The lattice lengths are the unstrained crystal's, and the bare levels the strained film's.", "hse06_gap_eV": 3.48, "r2scan_rvv10_gap_without_spin_orbit_coupling_eV": 2.23, "spin_orbit_coupling_included": true, "bare_ionisation_energy_eV": 7.29, "bare_electron_affinity_eV": 3.82}, "fit": "4 cells of CeO₂(111) on 2 of BaZnOS(001), with [10-1] along [100], in 50.5 Å² and 120 atoms; the film is strained by +2.5% and −3.3% in the plane and +0.8% along its normal", "values": {"valence_offset_eV": -2.39, "conduction_offset_eV": -2.29, "work_of_separation_J_per_m2": 0.5, "shortest_distance_across_A": 2.05, "interface_dipole_eV": 0.09, "alignment": "staggered (type II), with the lower conduction edge in CeO₂ and the higher valence edge in BaZnOS"}, "standard_errors": {"valence_offset_eV": 0.2, "conduction_offset_eV": 0.2, "interface_dipole_eV": 0.2}, "definitions": {"valence_offset_eV": "The film's valence edge less the substrate's.", "conduction_offset_eV": "The film's conduction edge less the substrate's.", "work_of_separation_J_per_m2": "The energy to part the interface into two relaxed slabs, with the film still strained.", "shortest_distance_across_A": "The shortest distance between an atom of the substrate and one of the film.", "interface_dipole_eV": "How far joining raises the film's levels against the substrate's, from where a common vacuum level puts them.", "standard_errors": "Rough allowances for tied endings, a field in a slab, charge in r²SCAN's bands or a semimetal's gap on the k-mesh. They aren't statistical, and leave out the method's own error."}, "search": ["the learned potential PET-MAD, with D3's dispersion, relaxed 32 placings, and has a work of separation of 0.70 J/m² for this one", "BaZnOS(001) is made neutral by a partly filled outer plane, and ends, before relaxing and in 2 cells of its face, in BaZnS, O₂ at 1.5 Å", "CeO₂ ends, before relaxing and in one cell of its face, in O, Ce at 0.8 Å, O at 1.6 Å"], "other_endings": [], "bonding": "shortest distance across 2.05 Å (O–Zn, the film's atom first); contacts within 1.17 times their covalent radii and 0.7 Å of both atoms' shortest: O–Zn 2.0 per nm² at 2.05 Å, Ce–S 2.0 per nm² at 2.85 Å, O–Ba 4.0 per nm² at 3.22–3.23 Å, Ce–Ba 2.0 per nm² at 3.42 Å", "structure": {"cell_A": [[3.932, 0.0, 0.0], [0.0, 12.838, 0.0], [0.0, 0.0, 51.2]], "symbols": "Ba Zn S O O Ba Zn S Ba Zn S O O Ba Zn S Ba Zn S O O Ba Zn S Ba Zn S O O Ba Zn S Ba Zn S O O Ba Zn S Ba Zn S O O Ba Zn S O Ce O O Ce O O Ce O O Ce O O Ce O O Ce O O Ce O O Ce O O Ce O O Ce O O Ce O O Ce O O Ce O O Ce O O Ce O O Ce O O Ce O O Ce O O Ce O O Ce O O Ce O O Ce O O Ce O O Ce O", "substrate_atoms": 48, "positions_from_the_learned_potential_A": [[3.93, 7.71, 7.21], [3.93, 11.32, 7.19], [1.96, 10.24, 6.62], [3.93, 12.43, 8.67], [1.96, 6.51, 8.34], [1.97, 11.47, 10.03], [1.96, 7.62, 9.97], [3.93, 8.87, 10.0], [0.0, 4.92, 9.96], [0.0, 1.18, 9.8], [1.97, 2.44, 9.83], [3.93, 0.07, 11.54], [1.96, 6.35, 11.44], [0.0, 7.79, 13.01], [3.93, 11.57, 13.01], [1.97, 10.35, 13.01], [1.97, 1.37, 13.01], [1.97, 5.16, 13.01], [0.0, 3.94, 13.01], [0.0, 0.0, 14.53], [1.97, 6.42, 14.53], [1.97, 11.47, 16.05], [1.97, 7.68, 16.05], [0.0, 8.9, 16.05], [3.93, 5.05, 16.05], [0.0, 1.26, 16.05], [1.97, 2.48, 16.05], [0.0, 0.0, 17.58], [1.97, 6.42, 17.58], [0.0, 7.79, 19.1], [3.93, 11.57, 19.1], [1.97, 10.35, 19.1], [1.97, 1.37, 19.1], [1.97, 5.16, 19.1], [0.0, 3.94, 19.1], [3.93, 0.01, 20.56], [1.96, 6.52, 20.54], [1.97, 11.4, 22.17], [1.97, 7.64, 22.32], [0.0, 8.88, 22.23], [0.0, 5.08, 22.15], [0.0, 1.25, 22.09], [1.97, 2.47, 22.06], [0.01, 12.84, 23.59], [1.97, 6.09, 23.49], [1.97, 1.18, 24.88], [1.96, 5.09, 25.07], [0.0, 3.75, 25.07], [3.93, 3.71, 44.58], [1.96, 4.85, 43.81], [3.93, 5.9, 43.01], [1.96, 4.89, 41.48], [3.93, 5.96, 40.68], [3.93, 3.82, 39.89], [3.93, 6.02, 38.33], [3.93, 3.87, 37.54], [1.96, 4.93, 36.75], [3.93, 3.88, 35.17], [1.96, 4.94, 34.38], [3.93, 6.0, 33.59], [1.96, 5.0, 32.0], [3.92, 6.04, 31.2], [3.93, 3.9, 30.42], [3.93, 6.07, 28.83], [3.93, 3.93, 27.95], [1.97, 5.26, 27.07], [1.96, 6.92, 44.58], [3.93, 8.06, 43.81], [1.96, 9.11, 43.01], [3.93, 8.1, 41.48], [1.96, 9.17, 40.68], [1.96, 7.03, 39.89], [1.96, 9.23, 38.33], [1.96, 7.08, 37.54], [3.93, 8.14, 36.75], [1.96, 7.09, 35.17], [3.93, 8.15, 34.38], [1.96, 9.21, 33.59], [3.93, 8.16, 32.02], [1.96, 9.25, 31.25], [1.96, 7.14, 30.37], [1.96, 9.4, 28.88], [1.97, 7.21, 28.07], [3.92, 8.35, 27.34], [3.93, 10.13, 44.58], [1.96, 11.27, 43.81], [3.93, 12.32, 43.01], [1.96, 11.31, 41.48], [3.93, 12.38, 40.68], [3.93, 10.24, 39.89], [3.93, 12.44, 38.33], [3.93, 10.29, 37.54], [1.96, 11.35, 36.75], [3.93, 10.3, 35.17], [1.96, 11.36, 34.38], [3.93, 12.42, 33.59], [1.96, 11.41, 32.03], [3.93, 12.46, 31.3], [3.93, 10.29, 30.48], [3.93, 12.46, 29.02], [3.92, 10.38, 28.11], [1.97, 11.62, 27.25], [1.96, 0.5, 44.58], [3.93, 1.64, 43.81], [1.96, 2.69, 43.01], [3.93, 1.68, 41.48], [1.96, 2.75, 40.68], [1.96, 0.61, 39.89], [1.96, 2.81, 38.33], [1.96, 0.66, 37.54], [3.93, 1.72, 36.75], [1.96, 0.67, 35.17], [3.93, 1.73, 34.38], [1.96, 2.79, 33.59], [3.93, 1.78, 32.04], [1.96, 2.89, 31.24], [1.96, 0.74, 30.48], [1.96, 2.98, 28.77], [1.97, 0.7, 28.26], [3.92, 1.64, 27.3]], "relaxed_positions_A": [[3.93, 7.71, 7.21], [3.93, 11.32, 7.19], [1.96, 10.24, 6.62], [3.93, 12.43, 8.67], [1.96, 6.51, 8.34], [1.97, 11.47, 10.03], [1.96, 7.62, 9.97], [3.93, 8.87, 10.0], [0.0, 4.92, 9.96], [0.0, 1.18, 9.8], [1.97, 2.44, 9.83], [3.93, 0.07, 11.54], [1.96, 6.35, 11.44], [0.0, 7.79, 13.01], [3.93, 11.57, 13.01], [1.97, 10.35, 13.01], [1.97, 1.37, 13.01], [1.97, 5.16, 13.01], [0.0, 3.94, 13.01], [0.0, 0.0, 14.53], [1.97, 6.42, 14.53], [1.97, 11.47, 16.05], [1.97, 7.68, 16.05], [0.0, 8.9, 16.05], [3.93, 5.05, 16.05], [0.0, 1.26, 16.05], [1.97, 2.48, 16.05], [0.0, 0.0, 17.58], [1.97, 6.42, 17.58], [0.0, 7.79, 19.1], [3.93, 11.57, 19.1], [1.97, 10.35, 19.1], [1.97, 1.37, 19.1], [1.97, 5.16, 19.1], [0.0, 3.94, 19.1], [3.93, -0.04, 20.61], [1.97, 6.49, 20.58], [1.97, 11.36, 22.12], [1.97, 7.62, 22.31], [0.0, 8.86, 22.29], [0.0, 5.06, 22.12], [0.0, 1.22, 22.09], [1.97, 2.46, 22.08], [0.0, 12.84, 23.63], [1.97, 6.08, 23.51], [1.97, 1.14, 24.84], [1.97, 5.08, 25.08], [-0.0, 3.75, 25.12], [3.93, 3.72, 44.59], [1.96, 4.86, 43.82], [3.93, 5.91, 43.02], [1.96, 4.9, 41.49], [3.93, 5.97, 40.69], [3.93, 3.83, 39.9], [3.93, 6.03, 38.34], [3.93, 3.88, 37.55], [1.96, 4.94, 36.76], [3.93, 3.89, 35.18], [1.96, 4.95, 34.39], [3.93, 6.01, 33.6], [1.96, 5.01, 32.0], [3.93, 6.06, 31.2], [3.93, 3.91, 30.41], [3.93, 6.09, 28.85], [3.93, 3.95, 27.96], [1.96, 5.27, 27.11], [1.96, 6.93, 44.59], [3.93, 8.07, 43.82], [1.96, 9.12, 43.02], [3.93, 8.11, 41.49], [1.96, 9.18, 40.69], [1.96, 7.04, 39.9], [1.96, 9.24, 38.34], [1.96, 7.09, 37.55], [3.93, 8.15, 36.76], [1.96, 7.1, 35.18], [3.93, 8.16, 34.39], [1.96, 9.22, 33.6], [3.93, 8.18, 32.02], [1.96, 9.27, 31.24], [1.96, 7.15, 30.39], [1.96, 9.4, 28.88], [1.96, 7.23, 28.09], [3.93, 8.35, 27.35], [3.93, 10.14, 44.59], [1.96, 11.28, 43.82], [3.93, 12.33, 43.02], [1.96, 11.32, 41.49], [3.93, 12.39, 40.69], [3.93, 10.25, 39.9], [3.93, 12.45, 38.34], [3.93, 10.3, 37.55], [1.96, 11.36, 36.76], [3.93, 10.31, 35.18], [1.96, 11.37, 34.39], [3.93, 12.43, 33.6], [1.96, 11.42, 32.04], [3.93, 12.47, 31.29], [3.93, 10.31, 30.47], [3.93, 12.47, 29.01], [3.93, 10.41, 28.11], [1.96, 11.61, 27.26], [1.96, 0.51, 44.59], [3.93, 1.65, 43.82], [1.96, 2.7, 43.02], [3.93, 1.69, 41.49], [1.96, 2.76, 40.69], [1.96, 0.62, 39.9], [1.96, 2.82, 38.34], [1.96, 0.67, 37.55], [3.93, 1.73, 36.76], [1.96, 0.68, 35.18], [3.93, 1.74, 34.39], [1.96, 2.8, 33.6], [3.93, 1.8, 32.04], [1.96, 2.89, 31.24], [1.96, 0.76, 30.48], [1.96, 2.98, 28.78], [1.96, 0.73, 28.24], [3.93, 1.67, 27.34]], "largest_force_eV_per_A": 0.013}, "notes_on_the_results": {"warnings": ["The slab of BaZnOS carries a field, by which its levels are put 0.13 eV higher at the interface than in its middle. The values are less sure for that.", "BaZnOS's bare levels, and so the dipole, are those of its partly filled plane, and may be far from a real surface's. So may the line-up, where the crystals hardly bond.", "In r²SCAN's narrower gaps the two crystals' bands overlap, so charge that passes between them may make the offsets too small."]}, "run_times": ["structure search with the learned potential PET-MAD and D3 (120 atoms): 210 s on 16 vCPUs (AMD EPYC).", "r²SCAN+rVV10 potentials and edges of a bulk crystal in our DFT code (8 atoms): 7 s on 16 vCPUs (Intel Xeon).", "HSE06 band edges of a bulk crystal in our DFT code (8 atoms): 10 s on 16 vCPUs (AMD EPYC).", "r²SCAN+rVV10 potentials and edges of a bulk crystal in our DFT code (3 atoms): 14 s on 16 vCPUs (AMD EPYC).", "HSE06 band edges of a bulk crystal in our DFT code (3 atoms): 74 s on 16 vCPUs (AMD EPYC).", "r²SCAN+rVV10 relaxation of a slab in our DFT code, 2 runs (72 to 120 atoms): 465 to 7,822 s each on 16 vCPUs (Intel Xeon).", "r²SCAN+rVV10 single point of a slab in our DFT code, 2 runs (72 to 120 atoms): 363 to 3,091 s each on 16 vCPUs (Intel Xeon).", "r²SCAN+rVV10 relaxation of a slab in our DFT code (48 atoms): 41 s on 16 vCPUs (AMD EPYC).", "r²SCAN+rVV10 single point of a slab in our DFT code (48 atoms): 57 s on 16 vCPUs (Intel Xeon)."]}